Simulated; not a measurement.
{"series": "V in place of Ta at the dislocations of Ta", "what_changes": "the dislocation", "about": "These values are gathered from the members' own records, and the series may have further members that aren't given here. A pair of members is compared in the methods that have both. The methods disagree on it if two put it in opposite orders, each by more than any stated margin, and it's otherwise too close to tell if one is within that margin. Signs are counted likewise. A percentage is null where the mean size is within the margin. Agreement between methods doesn't show that they're right.", "quantities": [{"quantity": "the binding energy at the best place found, in eV (positive for attraction)", "methods_and_checks": ["Plane-wave PAW DFT, on periodic arrays of dislocations 1 to 4 nm apart. PBEsol relaxed the structures, or RPBE those of Fe, Co and Ni, and the other methods are single points. This kind of calculation narrowly missed its check against measurements. r²SCAN gave 9 of 13 bindings within a factor of 1.5 (median error 18%), while H in Al, N in Fe, O in Ta and Ag in Al were 36 to 70% too weak. Differences between like cases had 13 of 16 signs right, but a median error of 53%, where 50% was allowed. That covers only the hosts Al, Fe, Ni, Cu, Ag, Ta and W."], "members": [{"member": "1/2⟨111⟩ 71° mixed dislocation", "PBEsol": 0.59, "r²SCAN": 0.53, "RPBE": 0.54}, {"member": "1/2⟨111⟩ edge dislocation", "PBEsol": 0.53, "r²SCAN": 0.47, "RPBE": 0.47}, {"member": "1/2⟨111⟩ screw dislocation", "PBEsol": 0.08, "r²SCAN": 0.06, "RPBE": 0.08}, {"member": "⟨100⟩ edge dislocation", "PBEsol": 1.01, "r²SCAN": 0.95, "RPBE": 0.92}], "agreement": {"margin": 0.03, "all methods": {"on_each_member's_sign": {"agree": 4, "disagree": 0}, "on_each_pair's_order": {"agree": 6, "disagree": 0}}, "r²SCAN against PBEsol": {"on_each_member's_sign": {"agree": 4, "disagree": 0}, "on_each_pair's_order": {"agree": 6, "disagree": 0}, "mean_difference": -0.05, "mean_absolute_difference_as_percent_of_the_mean_size": 9.0, "mean_absolute_difference_in_changes_between_members_as_percent_of_their_mean_size": 4.2}, "RPBE against PBEsol": {"on_each_member's_sign": {"agree": 4, "disagree": 0}, "on_each_pair's_order": {"agree": 6, "disagree": 0}, "mean_difference": -0.05, "mean_absolute_difference_as_percent_of_the_mean_size": 9.0, "mean_absolute_difference_in_changes_between_members_as_percent_of_their_mean_size": 9.8}}}]}